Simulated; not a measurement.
{"material": "P4/nmm ZrSiS(001) on P-4m2 InGaP₂(001) [zincblende (100)]", "family": "metals on semiconductors and insulators", "design": {"substrate": "InGaP2", "film": "ZrSiS", "fit": 1}, "method": "One abrupt interface between two stoichiometric slabs in vacuum, at 0 K, with the film strained to the substrate. Indices are on the axes of each space group's standard setting. Each crystal was relaxed beforehand in r²SCAN+rVV10 in VASP. The learned potential PET-MAD ranked its faces and endings, and with D3 chose the arrangement, and but for magnetic metals and some other magnets set the film's thinning and inner displacements and each slab's far face, which DFT holds as they are. r²SCAN+rVV10 in our DFT code (PAW, 480 eV, dipole correction) relaxed up to 6 Å on each side of the interface, and the same atoms of each slab alone, for up to three pairs of endings. The values are those of the pair with the highest work of separation less the cost of its two cuts, which is the potential's less what the bare slabs gain in DFT. Band edges are those of the unstrained bulk crystals in HSE06, plus any spin–orbit shift from r²SCAN in VASP, lined up by the atoms' potentials in each slab's middle, and followed to the interface along any field there.", "check_against_measurements": {"summary": "The barriers were compared with published measurements on 249 pairs, whatever face was measured and with a pair's two barriers related by its measured gap, and were 0.45 eV off for electrons and 0.53 for holes (root mean square), with the largest misses on wide gaps. Their differences between two substrates under one metal beat predicting none, though for electrons only narrowly without the gaps of over 5 eV, but those between two metals on one substrate didn't: they were 0.44 eV off against 0.38, though 70% of those measured at 0.2 eV or more had the right sign. The works were compared with those of 62 pairs, mostly from liquid drops on ceramics or glass and then raised by 28% (the median by which the solid metals' calculated surface energies exceed their liquids' measured surface tensions), and were 0.76 J/m² too high on average, most of all on nitrides, SiC and diamond, and their differences were worse than predicting none (1.04 against 0.54 J/m²). The dipole is unchecked. Where two metals' barriers were calculated to differ by 0.65 eV or more, the measured difference was typically a third of that, so a ranking of metals is the calculation's, and may not hold in real contacts. The 25 electron barriers that were calculated at 0.6 eV or less, with 1.5 eV or more for holes, were 0.5 eV too low on average. About a fifth of the library was added after this comparison: most of its magnets, ordered alloys and semimetals, every crystal of over 24 atoms, and those with Pr, Nd or a noble gas. Eleven electron barriers with those metals, seven of them Cr's, were then 0.77 eV off, or 0.43 without Cr on BN, which was 2.2 eV too low. Three more were stopped unfinished.", "properties": {"electron barrier": {"bar": "missed, with an error in a change of substrate of 0.63 eV, against a bar of 0.40 and 1.31 for predicting no change", "least_change_taken_as_resolved": "0.65 eV"}, "hole barrier": {"bar": "missed, with an error in a change of substrate of 0.80 eV, against a bar of 0.40 and 1.71 for predicting no change", "least_change_taken_as_resolved": "0.8 eV"}}, "failed": {"a barrier's change between two metals on one substrate": "an error of 0.44 eV, against a bar of 0.40 and 0.38 for predicting no change", "work of separation": "an error in a change of 1.04 J/m², against a bar of 0.45 and 0.54 for predicting no change"}}, "warnings": ["Under this face, InGaP₂'s ordered cell has planes with unlike shares of In and Ga, where a random alloy's are alike. So its bare levels and the values belong to this ordering and ending, and needn't be the alloy's.", "InGaP₂ is a small ordered cell, which stands for a crystal whose mixed atoms are usually disordered. Its gap and band edges may differ from a random one's by a few tenths of an eV.", "Nothing tests how far the two crystals would react in time, or whether this interface could be grown. Other faces, endings or oxygen contents can give very different values."], "caution": "Some of these results are doubtful; see the notes after them.", "substrate": {"formula": "InGaP2", "space_group": "P-4m2", "lattice_lengths_A": [3.985, 3.985, 5.709], "face": "(001)", "cells_in_the_ending": 2, "outer_planes_before_relaxing": "Ga, P₂ at 1.3 Å, In₂ at 2.9 Å", "on_the_relaxed_bare_face": "each element's outermost atom lies at a depth of 0.0 Å for Ga, 0.1 Å for P and 1.7 Å for In", "hse06_gap_eV": 1.78, "r2scan_rvv10_gap_without_spin_orbit_coupling_eV": 1.39, "spin_orbit_coupling_included": true, "bare_ionisation_energy_eV": 5.33, "bare_electron_affinity_eV": 3.55}, "film": {"formula": "ZrSiS", "space_group": "P4/nmm", "lattice_lengths_A": [3.544, 3.544, 8.116], "face": "(001)", "cells_in_the_ending": 1, "outer_planes_before_relaxing": "S, Zr at 0.9 Å", "on_the_relaxed_bare_face": "each element's outermost atom lies at a depth of 0.0 Å for S, 1.0 Å for Zr and 3.1 Å for Si", "note": "The lattice lengths are the unstrained crystal's, and the bare levels the strained film's.", "bare_work_function_eV": 4.86}, "fit": "5 cells of ZrSiS(001) on 4 of InGaP₂(001), with [2-10] along [010], in 63.5 Å² and 124 atoms; the film is strained by +0.6% and +0.6% in the plane and −0.2% along its normal", "values": {"electron_barrier_eV": 1.67, "hole_barrier_eV": 0.11, "work_of_separation_J_per_m2": 0.31, "shortest_distance_across_A": 2.67, "interface_dipole_eV": -0.36}, "standard_errors": {"work_of_separation_J_per_m2": 0.03, "electron_barrier_eV": 0.2, "hole_barrier_eV": 0.2, "interface_dipole_eV": 0.3, "shortest_distance_across_A": 0.08}, "definitions": {"electron_barrier_eV": "The substrate's conduction edge less the Fermi level.", "hole_barrier_eV": "The Fermi level less the substrate's valence edge.", "work_of_separation_J_per_m2": "The energy to part the interface into two relaxed slabs, with the film still strained.", "shortest_distance_across_A": "The shortest distance between an atom of the substrate and one of the film.", "interface_dipole_eV": "How far joining raises the film's levels against the substrate's, from where a common vacuum level puts them.", "standard_errors": "Rough allowances for tied endings, a field in a slab, charge in r²SCAN's bands or a semimetal's gap on the k-mesh. They aren't statistical, and leave out the method's own error."}, "search": ["the learned potential PET-MAD, with D3's dispersion, relaxed 32 placings of 2 pairs of endings, and has a work of separation of 0.36 J/m² for this one", "InGaP₂(001) is made neutral by a partly filled outer plane, and ends, before relaxing and in 2 cells of its face, in Ga, P₂ at 1.3 Å, In₂ at 2.9 Å", "ZrSiS ends, before relaxing and in one cell of its face, in S, Zr at 0.9 Å", "InGaP₂'s indices are on its ordered cell's axes, and its (001) is the (100) face of its parent zincblende"], "other_endings": ["in the same DFT with InGaP₂ ending in In, P₂ at 1.5 Å, Ga₂ at 2.9 Å, which ranks 0.00 J/m² behind: electron barrier 1.67 eV, hole barrier 0.11 eV, dipole +0.08 eV and work of separation 0.38 J/m², with a bare ionisation energy of 4.89 eV for InGaP₂ and S–In nearest across (its joined cell's furthest atom, of In, moved 0.92 Å; less sure, for charge in r²SCAN's own bands)", "another pair of endings ties with the first, in this ranking or in the potential's alone, so its values could have come first"], "bonding": "shortest distance across 2.67 Å (S–Ga, the film's atom first); contacts within 1.17 times their covalent radii and 0.7 Å of both atoms' shortest: none", "structure": {"cell_A": [[0.0, 7.969, 0.0], [-7.969, 0.0, 0.0], [0.0, 0.0, 51.2]], "symbols": "Ga P P In In P P Ga Ga P P In In P P Ga Ga P P In In P P Ga Ga P P In In P P Ga Ga P P In In P P Ga Ga P P In In P P Ga Ga P P In In P P Ga Ga P P In In P P Ga S Zr Si Si Zr S S Zr Si Si Zr S S Zr Si Si Zr S S Zr Si Si Zr S S Zr Si Si Zr S S Zr Si Si Zr S S Zr Si Si Zr S S Zr Si Si Zr S S Zr Si Si Zr S S Zr Si Si Zr S", "substrate_atoms": 64, "positions_from_the_learned_potential_A": [[-1.99, 5.98, 6.79], [-5.98, 4.18, 6.88], [-1.99, 3.79, 6.88], [-0.0, 7.97, 8.52], [-0.0, 3.98, 8.52], [-7.97, 5.97, 10.08], [-0.0, 1.99, 10.08], [-1.99, 5.98, 11.37], [-1.99, 1.99, 11.37], [-5.98, 3.98, 12.68], [-1.99, 3.98, 12.68], [0.0, 0.0, 14.23], [0.0, 3.98, 14.23], [0.0, 5.98, 15.78], [0.0, 1.99, 15.78], [-1.99, 5.98, 17.08], [-1.99, 1.99, 17.08], [-5.98, 3.98, 18.39], [-1.99, 3.98, 18.39], [0.0, 0.0, 19.94], [0.0, 3.98, 19.94], [0.0, 5.98, 21.49], [0.0, 1.99, 21.49], [-1.99, 5.98, 22.79], [-1.99, 1.99, 22.79], [-5.99, 3.98, 24.06], [-1.98, 3.99, 24.06], [-7.97, 0.0, 25.71], [-7.97, 3.98, 25.63], [-0.33, 5.95, 27.26], [-7.65, 2.02, 27.26], [-1.86, 2.25, 27.76], [-5.98, 1.99, 6.79], [-1.99, 0.19, 6.88], [-5.98, 7.78, 6.88], [-3.99, 3.98, 8.52], [-3.99, 7.97, 8.52], [-3.98, 1.99, 10.08], [-3.99, 5.97, 10.08], [-5.98, 1.99, 11.37], [-5.98, 5.98, 11.37], [-1.99, 0.0, 12.68], [-5.98, 0.0, 12.68], [-3.98, 3.98, 14.23], [-3.98, 0.0, 14.23], [-3.98, 1.99, 15.78], [-3.98, 5.98, 15.78], [-5.98, 1.99, 17.08], [-5.98, 5.98, 17.08], [-1.99, 0.0, 18.39], [-5.98, 0.0, 18.39], [-3.98, 3.98, 19.94], [-3.98, 0.0, 19.94], [-3.98, 1.99, 21.49], [-3.98, 5.98, 21.49], [-5.98, 1.99, 22.79], [-5.98, 5.98, 22.79], [-1.99, 7.97, 24.1], [-5.98, 0.0, 24.1], [-3.99, 3.98, 25.59], [-3.98, 7.96, 25.68], [-4.04, 2.03, 27.22], [-3.94, 5.93, 27.23], [-6.12, 5.71, 27.76], [-2.4, 0.8, 44.41], [-1.6, 3.2, 43.46], [-3.2, 2.39, 41.31], [-0.81, 1.6, 41.31], [-2.4, 0.8, 39.15], [-1.6, 3.19, 38.27], [-2.4, 0.8, 36.29], [-1.6, 3.19, 35.42], [-3.2, 2.4, 33.26], [-0.8, 1.6, 33.25], [-2.41, 0.77, 31.15], [-1.66, 3.16, 30.08], [-7.18, 2.4, 44.41], [-6.38, 4.79, 43.46], [-0.01, 3.99, 41.31], [-5.59, 3.19, 41.31], [-7.18, 2.4, 39.15], [-6.38, 4.79, 38.27], [-7.18, 2.4, 36.29], [-6.38, 4.79, 35.42], [-0.01, 3.99, 33.22], [-5.59, 3.2, 33.25], [-7.17, 2.36, 31.07], [-6.33, 4.82, 30.08], [-0.81, 5.59, 44.41], [-0.01, 0.01, 43.46], [-1.6, 7.18, 41.31], [-7.18, 6.38, 41.31], [-0.8, 5.58, 39.15], [-0.01, 0.01, 38.27], [-0.8, 5.58, 36.29], [-0.01, 0.01, 35.42], [-1.6, 7.17, 33.27], [-7.18, 6.38, 33.25], [-0.82, 5.62, 31.07], [-0.01, 0.01, 30.18], [-5.59, 7.18, 44.41], [-4.79, 1.6, 43.46], [-6.39, 0.8, 41.31], [-3.99, 0.01, 41.31], [-5.59, 7.18, 39.15], [-4.79, 1.6, 38.27], [-5.59, 7.18, 36.29], [-4.79, 1.6, 35.42], [-6.39, 0.81, 33.27], [-3.99, 0.01, 33.29], [-5.57, 7.21, 31.15], [-4.8, 1.59, 30.23], [-3.99, 3.99, 44.41], [-3.2, 6.38, 43.46], [-4.79, 5.58, 41.31], [-2.4, 4.79, 41.31], [-3.99, 3.99, 39.15], [-3.2, 6.38, 38.27], [-3.99, 3.99, 36.29], [-3.19, 6.38, 35.42], [-4.79, 5.58, 33.26], [-2.39, 4.79, 33.25], [-3.99, 3.99, 31.12], [-3.18, 6.4, 30.23]], "relaxed_positions_A": [[-1.99, 5.98, 6.79], [-5.98, 4.18, 6.88], [-1.99, 3.79, 6.88], [-0.0, 7.97, 8.52], [-0.0, 3.98, 8.52], [-7.97, 5.97, 10.08], [-0.0, 1.99, 10.08], [-1.99, 5.98, 11.37], [-1.99, 1.99, 11.37], [-5.98, 3.98, 12.68], [-1.99, 3.98, 12.68], [0.0, 0.0, 14.23], [0.0, 3.98, 14.23], [0.0, 5.98, 15.78], [0.0, 1.99, 15.78], [-1.99, 5.98, 17.08], [-1.99, 1.99, 17.08], [-5.98, 3.98, 18.39], [-1.99, 3.98, 18.39], [0.0, 0.0, 19.94], [0.0, 3.98, 19.94], [0.0, 5.98, 21.49], [0.0, 1.99, 21.49], [-1.99, 5.98, 22.79], [-1.99, 1.99, 22.79], [-5.99, 3.98, 24.07], [-1.98, 3.99, 24.07], [-7.97, 0.0, 25.71], [-7.97, 3.99, 25.64], [-0.33, 5.95, 27.29], [-7.64, 2.03, 27.29], [-1.87, 2.21, 27.65], [-5.98, 1.99, 6.79], [-1.99, 0.19, 6.88], [-5.98, 7.78, 6.88], [-3.99, 3.98, 8.52], [-3.99, 7.97, 8.52], [-3.98, 1.99, 10.08], [-3.99, 5.97, 10.08], [-5.98, 1.99, 11.37], [-5.98, 5.98, 11.37], [-1.99, 0.0, 12.68], [-5.98, 0.0, 12.68], [-3.98, 3.98, 14.23], [-3.98, 0.0, 14.23], [-3.98, 1.99, 15.78], [-3.98, 5.98, 15.78], [-5.98, 1.99, 17.08], [-5.98, 5.98, 17.08], [-1.99, 0.0, 18.39], [-5.98, 0.0, 18.39], [-3.98, 3.98, 19.94], [-3.98, 0.0, 19.94], [-3.98, 1.99, 21.49], [-3.98, 5.98, 21.49], [-5.98, 1.99, 22.79], [-5.98, 5.98, 22.79], [-1.98, 7.97, 24.12], [-5.99, -0.0, 24.12], [-3.98, 3.98, 25.59], [-3.98, 7.97, 25.67], [-4.07, 2.03, 27.24], [-3.9, 5.93, 27.24], [-6.1, 5.76, 27.65], [-2.4, 0.81, 44.5], [-1.6, 3.2, 43.55], [-3.2, 2.4, 41.39], [-0.81, 1.6, 41.4], [-2.4, 0.8, 39.24], [-1.6, 3.2, 38.36], [-2.4, 0.8, 36.38], [-1.6, 3.19, 35.5], [-3.2, 2.4, 33.33], [-0.8, 1.61, 33.32], [-2.4, 0.78, 31.2], [-1.66, 3.17, 30.13], [-7.18, 2.4, 44.5], [-6.38, 4.79, 43.55], [-0.01, 3.99, 41.39], [-5.59, 3.2, 41.4], [-7.18, 2.4, 39.24], [-6.38, 4.79, 38.36], [-7.18, 2.4, 36.38], [-6.38, 4.79, 35.5], [-0.01, 3.99, 33.29], [-5.59, 3.2, 33.31], [-7.17, 2.37, 31.13], [-6.33, 4.81, 30.13], [-0.81, 5.59, 44.5], [-0.01, 0.01, 43.55], [-1.6, 7.18, 41.39], [-7.18, 6.38, 41.4], [-0.8, 5.58, 39.24], [-0.01, 0.01, 38.36], [-0.8, 5.59, 36.38], [-0.01, 0.01, 35.5], [-1.59, 7.18, 33.33], [-7.18, 6.37, 33.32], [-0.81, 5.61, 31.13], [-0.01, 0.01, 30.22], [-5.59, 7.18, 44.5], [-4.79, 1.6, 43.55], [-6.39, 0.8, 41.39], [-3.99, 0.01, 41.4], [-5.59, 7.18, 39.24], [-4.79, 1.6, 38.36], [-5.59, 7.18, 36.38], [-4.79, 1.6, 35.5], [-6.39, 0.81, 33.33], [-3.99, 0.01, 33.34], [-5.58, 7.2, 31.2], [-4.81, 1.57, 30.27], [-3.99, 3.99, 44.5], [-3.2, 6.39, 43.55], [-4.79, 5.58, 41.39], [-2.4, 4.79, 41.4], [-3.99, 3.99, 39.24], [-3.2, 6.38, 38.36], [-3.99, 3.99, 36.38], [-3.19, 6.38, 35.5], [-4.79, 5.58, 33.33], [-2.39, 4.79, 33.31], [-3.99, 3.99, 31.17], [-3.17, 6.41, 30.27]], "largest_force_eV_per_A": 0.018}, "notes_on_the_results": {"known_limit": "Against measurements of liquid metals on crystals with a gap, this method's works of separation did worse than predicting no change. They are those of ideal, clean faces, and can be many times the measured ones, above all on diamond, SiC and nitrides. ", "warnings": ["InGaP₂'s bare levels, and so the dipole, are those of its partly filled plane, and may be far from a real surface's. So may the line-up, where the crystals hardly bond.", "The Fermi level has reached r²SCAN's own valence band, whose carriers hold it back, so the barriers are less sure. The edges are read just behind the relaxed atoms.", "ZrSiS has few states at its Fermi level, which its faces, strain or doping can therefore move, and it's calculated without spin–orbit coupling."]}, "run_times": ["structure search with the learned potential PET-MAD and D3 (124 atoms): 228 s on 16 vCPUs (AMD EPYC).", "r²SCAN+rVV10 potentials and edges of a bulk crystal in our DFT code (4 atoms): 5 s on 16 vCPUs (AMD EPYC).", "HSE06 band edges of a bulk crystal in our DFT code (4 atoms): 8 s on 16 vCPUs (AMD EPYC).", "r²SCAN+rVV10 relaxation of a slab in our DFT code, 5 runs (60 to 124 atoms): 34 to 203 s each on 16 vCPUs (Intel Xeon).", "r²SCAN+rVV10 single point of a slab in our DFT code, 2 runs (124 atoms): 278 to 394 s each on 60 vCPUs (AMD EPYC, Intel Xeon).", "r²SCAN+rVV10 single point of a slab in our DFT code, 3 runs (60 to 64 atoms): 190 to 485 s each on 16 vCPUs (Intel Xeon)."]}